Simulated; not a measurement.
{"property": "energy of a planar fault", "host": "CdS", "host_structure": "wurtzite", "fault": "inversion domain boundary of Holt's type on (1 0 -1 0)", "series": ["The inversion domain boundary of Holt's type on (1 0 -1 0) in wurtzite crystals", "Planar faults in wurtzite CdS"], "definition": "The energy is the excess over the perfect crystal, for each unit of the fault's area. The two elements change places across the boundary, so that as built like atoms bond, as many of each.", "method": "r²SCAN, with plane waves and PAW, in a periodic cell with no vacuum. The learned potential PET-MAD relaxed 4 shaken starts. None of those settled as this fault. r²SCAN relaxed the ideal structure, with the atoms and the cell's third vector free. No atom was added or removed.", "known_errors": "Boundaries of this sort haven't been checked against measurements. Cells half as long again moved 14 faults' energies by 1.2 mJ/m² (0.5%) on average, and at most by 9 (2.5%). A search with about three times the starts changed none of 19 boundaries drawn at random.", "fault_energy_mJ_per_m2": null, "no_result": "It isn't stable in r²SCAN in this cell: it slid to another structure, or to the perfect crystal.", "starts_on_the_coarser_mesh_r2SCAN": [{"start": "the ideal structure", "atoms": 64, "energy_mJ_per_m2": 104, "sideways_move_from_the_ideal_ang": 3.19, "ended": "as another structure"}], "perfect_crystal_r2SCAN": {"space_group": "P6_3mc (186)", "unstrained_cell_to_which_the_indices_refer": {"a_ang": 4.164, "b_ang": 4.164, "c_ang": 6.765, "alpha": 90.0, "beta": 90.0, "gamma": 120.0}, "bulk_modulus_at_fixed_shape_and_sites_GPa": 60, "unstrained_gap_eV": 1.64, "atoms": [{"element": "Cd", "neighbours_ang": "3 S at 2.544, 1 S at 2.550", "bader_charge_e": 0.95}, {"element": "S", "neighbours_ang": "3 Cd at 2.544, 1 Cd at 2.550", "bader_charge_e": -0.95}]}, "run_times": ["r²SCAN relaxation of the perfect crystal, in the DFT code (4 atoms): 13 s on 8 vCPUs (AMD EPYC).", "a search of a boundary's structures on the learned potential PET-MAD (64 atoms): 71 s on 16 vCPUs (AMD EPYC).", "r²SCAN relaxation of a fault, with single points of it and of the perfect crystal, in the DFT code (64 atoms): 1,830 s on 16 vCPUs (Intel Xeon)."]}